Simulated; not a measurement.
{"formula": "ScNiGaN", "space_group": "P4/nmm", "property": "orbital make-up of the electronic states", "method": {"name": "r²SCAN, with Löwdin's projections of the states", "program": "our DFT code", "known_error": "In our tests on 61 crystals, our DFT code and VASP agreed within 0.05 eV on a centre and 1 point on a share nine times in ten, but another choice of orbitals often changes a share by 10 to 60% of itself, and typically moves a centre by 0.1 eV, or by 0.3 for an early metal's d and 0.7 for a metal's p."}, "notes": ["Our DFT code projects the states on free atoms' orbitals, made orthogonal by Löwdin's method, and our own script averages over energy, so counts and shares are approximate.", "A shell's centre is the mean energy of the middle 80% of its filled states, over all its element's atoms, and its marks are the means around their 10% and 90% points. Its count includes its share of the bonds, so a formally empty shell has one too.", "What a shell has below the lowest energy that is counted, as in the 2s bands of N, O and F, is left out, so its count can be short.", "Energies are from the Fermi level, and states are counted down to −12 eV, or −17 for Ga 4s. A shell may have gaps between its marks, so its centre is a mean and needn't be a level. Weight in a distant band can pull a mark far out, and the centre too.", "Densities of states are of both spins, and are converged to about 5%, except beside narrow peaks and in dips. Those at the Fermi level are averaged over about 0.1 eV, so beside a steep edge they take in its tail.", "The rest of the states lies in shells that aren't named, such as most elements' outer s, or in no orbital, as between the atoms. Most metals' empty p shells aren't projected on, so their neighbours' counts and shares take in part of that weight.", "The d shell of Sc is wide enough to take in part of the neighbours' states, so its weight in the filled states and at the Fermi level can be too high."], "caution": "The crystal's structure or ground state is in some doubt; see the notes after the results.", "values": {"filled_shells": {"Sc 3d": {"electrons_per_atom": 1.5, "centre_eV": -3.77, "lower_mark_eV": -6.5, "upper_mark_eV": -0.5}, "Ni 3d": {"electrons_per_atom": 8.9, "centre_eV": -1.88, "lower_mark_eV": -3.6, "upper_mark_eV": -0.6}, "Ga 4s": {"electrons_per_atom": 1.2, "centre_eV": -7.14, "lower_mark_eV": -11.1, "upper_mark_eV": -2.3}, "Ga 4p": {"electrons_per_atom": 2.0, "centre_eV": -3.79, "lower_mark_eV": -7.0, "upper_mark_eV": -1.1}, "N 2p": {"electrons_per_atom": 4.2, "centre_eV": -4.61, "lower_mark_eV": -6.5, "upper_mark_eV": -3.0}}, "states_at_the_fermi_level_per_eV_per_atom": 0.35, "mean_states_per_eV_per_atom_in_ranges_from_the_fermi_level": {"−1.5 to 0 eV": 0.74, "−0.3 to 0 eV": 0.49, "0 to 0.3 eV": 0.36, "0 to 1.5 eV": 0.37}, "shares_at_the_fermi_level_percent": {"Ni 3d": 45, "Sc 3d": 24, "Ga 4p": 14, "Ga 4s": 7, "N 2p": 4, "the rest": 6}, "states_at_the_fermi_level_per_eV_per_atom_of_its_element": {"Sc 3d": 0.33, "Ni 3d": 0.62, "Ga 4s": 0.1, "Ga 4p": 0.2, "N 2p": 0.054}}, "structure": {"origin_choice": 2, "cell": {"a": 3.341, "c": 9.269}, "sites": [["Sc", "2c", 0.25, 0.25, 0.3842], ["Ni", "2a", 0.75, 0.25, 0], ["Ga", "2c", 0.25, 0.25, 0.8226], ["N", "2c", 0.25, 0.25, 0.61]], "relaxed_in": "r²SCAN", "starting_structure": "a guess, made by putting other elements into a structure that a learned potential had relaxed, and scaling its cell"}, "ground_state": {"method": "r²SCAN", "program": "our DFT code", "energy_above_hull_meV_per_atom": 364, "magnetic_order": "none"}, "notes_on_the_results": {"notes": ["Within 1.5 eV of the Fermi level the density of states, per eV and atom and averaged over about 0.1 eV, is highest (1.18) at −0.95 eV. It stays above half of that from −2.88 to −0.23 eV, which reaches beyond those 1.5 eV. Within 1.5 eV of the Fermi level it is lowest (0.25) at +0.55 eV.", "The remaining notes are on the crystal's structure and ground state.", "The crystal's relaxation moved far from the starting structure."]}, "run_times": {"this_property": ["Our DFT code, r²SCAN single point with density of states (8 atoms, 484 k-points, 2,800-point k-mesh for the density of states): 39 s on 4 vCPUs (AMD EPYC)."]}}